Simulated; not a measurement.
{"series": "Adsorption of ethyl compounds, EtX, on bare monoclinic HfO₂(001)", "what_changes": "the head group X", "about": "These values are gathered from the members' own records, and the series may have further members that aren't given here. A pair of members is compared in the methods that have both. The methods disagree on it if two put it in opposite orders, each by more than any stated margin, and it's otherwise too close to tell if one is within that margin. Signs are counted likewise. A percentage is null where the mean size is within the margin. Agreement between methods doesn't show that they're right.", "quantities": [{"quantity": "adsorption energy, in eV", "methods_and_checks": ["Plane-wave PAW DFT, with one adsorbate in a periodic slab's cell. A learned potential proposed the poses, r²SCAN+rVV10 relaxed the best, and the other functionals took its lowest structure, which they relaxed again on metals and left as it was elsewhere, so another form may be lower in them. Each value is for the lowest structure found in which the adsorbate stays whole, counted from the clean slab and the free adsorbate, and is negative for binding. A member that reacted in every start, or in effect in its lowest structure, is missing. Reactions weren't searched for and no barrier was calculated, so a member with no remark on a lower product may be only metastable too. Members can also differ in their cell, as each one's coverage shows, and unlike surfaces in their slab's thickness and in how fully they're ended."], "members": [{"member": "C2H6", "note": "0.9 per nm²; H partly bonded to the surface's Hf at 2.40 Å; counted from a metastable form of the clean slab", "r²SCAN+rVV10": -0.41, "rev-vdW-DF2": -0.28, "RPBE-D3": -0.23, "HSE06-D3": -0.39, "ωB97M-V": -0.4}, {"member": "EtOH", "note": "0.9 per nm²; O bonded to the surface's Hf at 2.32 Å, hydrogen-bonded; counted from a metastable form of the clean slab; the search also met a lower product of a reaction, at -2.78 eV in r²SCAN+rVV10", "r²SCAN+rVV10": -1.87, "rev-vdW-DF2": -1.62, "RPBE-D3": -1.35, "HSE06-D3": -1.77, "ωB97M-V": -1.88}, {"member": "EtSH", "note": "0.9 per nm²; S bonded to the surface's Hf at 2.72 Å, hydrogen-bonded; counted from a metastable form of the clean slab; the search also met a lower product of a reaction, at -1.99 eV in r²SCAN+rVV10; its class is unchecked against measurements", "r²SCAN+rVV10": -1.28, "rev-vdW-DF2": -1.11, "RPBE-D3": -1.0, "HSE06-D3": -1.34, "ωB97M-V": -1.23}], "agreement": {"margin": 0.05, "all methods": {"on_each_member's_sign": {"agree": 3, "disagree": 0}, "on_each_pair's_order": {"agree": 3, "disagree": 0}}, "rev-vdW-DF2 against r²SCAN+rVV10": {"on_each_member's_sign": {"agree": 3, "disagree": 0}, "on_each_pair's_order": {"agree": 3, "disagree": 0}, "mean_difference": 0.183, "mean_absolute_difference_as_percent_of_the_mean_size": 15.4, "mean_absolute_difference_in_changes_between_members_as_percent_of_their_mean_size": 8.2}, "RPBE-D3 against r²SCAN+rVV10": {"on_each_member's_sign": {"agree": 3, "disagree": 0}, "on_each_pair's_order": {"agree": 3, "disagree": 0}, "mean_difference": 0.327, "mean_absolute_difference_as_percent_of_the_mean_size": 27.5, "mean_absolute_difference_in_changes_between_members_as_percent_of_their_mean_size": 23.3}, "HSE06-D3 against r²SCAN+rVV10": {"on_each_member's_sign": {"agree": 3, "disagree": 0}, "on_each_pair's_order": {"agree": 3, "disagree": 0}, "mean_difference": 0.02, "mean_absolute_difference_as_percent_of_the_mean_size": 5.1, "mean_absolute_difference_in_changes_between_members_as_percent_of_their_mean_size": 11.0}, "ωB97M-V against r²SCAN+rVV10": {"on_each_member's_sign": {"agree": 3, "disagree": 0}, "on_each_pair's_order": {"agree": 3, "disagree": 0}, "mean_difference": 0.0167, "mean_absolute_difference_as_percent_of_the_mean_size": 2.0, "mean_absolute_difference_in_changes_between_members_as_percent_of_their_mean_size": 4.1}}}]}